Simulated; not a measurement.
{"material": "Fm-3m MgO(100) on I4/mmm Ba₃In₂O₆(001)", "family": "junctions of semiconductors and insulators", "design": {"substrate": "Ba3In2O6", "film": "MgO", "fit": 1}, "method": "One abrupt interface between two stoichiometric slabs in vacuum, at 0 K, with the film strained to the substrate. Indices are on the axes of each space group's standard setting. Each crystal was relaxed beforehand in r²SCAN+rVV10 in VASP. The learned potential PET-MAD ranked its faces and endings, and with D3 chose the arrangement, and but for magnetic metals and some other magnets set the film's thinning and inner displacements and each slab's far face, which DFT holds as they are. r²SCAN+rVV10 in our DFT code (PAW, 480 eV, dipole correction) relaxed up to 6 Å on each side of the interface, and the same atoms of each slab alone, for up to three pairs of endings. The values are those of the pair with the highest work of separation less the cost of its two cuts, which is the potential's less what the bare slabs gain in DFT. Band edges are those of the unstrained bulk crystals in HSE06, plus any spin–orbit shift from r²SCAN in VASP, lined up by the atoms' potentials in each slab's middle, and followed to the interface along any field there.", "check_against_measurements": {"summary": "The valence offsets were compared with published measurements on 103 pairs, whatever face was measured, and the conduction offsets on 40, many of them derived from measured gaps. They were 0.91 and 0.93 eV off (root mean square). Half of the valence offsets were within 0.38 eV, but 19 missed by over 1 eV, and the worst by 3.9 eV. Sorted afterwards, those with a face that is said to be made neutral by a partly filled plane, or with a warning of a field, did no better than predicting no change, and those with a gap of over 6 eV were about 1.2 eV off. The work and the dipole are unchecked. About a fifth of the library was added after this comparison: most of its magnets, ordered alloys and semimetals, every crystal of over 24 atoms, and those with Pr, Nd or a noble gas.", "properties": {"valence offset": {"bar": "missed, with a mean error in a change of 0.92 eV, against a bar of 0.35 and 1.76 for predicting no change", "least_change_taken_as_resolved": "0.95 eV"}, "conduction offset": {"bar": "missed, with a mean error in a change of 0.70 eV, against a bar of 0.35 and 1.42 for predicting no change", "least_change_taken_as_resolved": "0.95 eV"}}}, "known_limit": "Our DFT code often warns that a k-mesh, which is shifted off Γ, lacks the crystal's symmetry. For 107 bulk crystals with that warning, the HSE06 gaps were within 0.1 eV of VASP's. Its effect on the slabs is untested.", "warnings": ["Nothing tests how far the two crystals would react in time, or whether this interface could be grown. Other faces, endings or oxygen contents can give very different values."], "substrate": {"formula": "Ba3In2O6", "space_group": "I4/mmm", "lattice_lengths_A": [4.193, 4.193, 21.545], "face": "(001)", "cells_in_the_ending": 1, "outer_planes_before_relaxing": "O, Ba at 0.3 Å, In at 2.1 Å, O₂ at 2.5 Å", "on_the_relaxed_bare_face": "each element's outermost atom lies at a depth of 0.0 Å for O, 0.3 Å for Ba and 2.1 Å for In", "hse06_gap_eV": 2.12, "r2scan_rvv10_gap_without_spin_orbit_coupling_eV": 1.33, "spin_orbit_coupling_included": true, "bare_ionisation_energy_eV": 5.06, "bare_electron_affinity_eV": 2.94}, "film": {"formula": "MgO", "space_group": "Fm-3m", "lattice_lengths_A": [4.185, 4.185, 4.185], "face": "(100)", "cells_in_the_ending": 1, "outer_planes_before_relaxing": "MgO, MgO at 2.1 Å", "on_the_relaxed_bare_face": "each element's outermost atom lies at a depth of 0.0 Å for O and 0.0 Å for Mg", "note": "The lattice lengths are the unstrained crystal's, and the bare levels the strained film's.", "hse06_gap_eV": 6.69, "r2scan_rvv10_gap_without_spin_orbit_coupling_eV": 5.78, "spin_orbit_coupling_included": false, "bare_ionisation_energy_eV": 6.33, "bare_electron_affinity_eV": -0.37}, "fit": "2 cells of MgO(100) on 1 of Ba₃In₂O₆(001), with [010] along [010], in 17.6 Å² and 69 atoms; the film is strained by +0.2% and +0.2% in the plane and +0.1% along its normal", "values": {"valence_offset_eV": 0.1, "conduction_offset_eV": 4.68, "work_of_separation_J_per_m2": 0.81, "shortest_distance_across_A": 2.12, "interface_dipole_eV": 1.37, "alignment": "between types I and II, as the two valence edges are nearly level"}, "standard_errors": {}, "definitions": {"valence_offset_eV": "The film's valence edge less the substrate's.", "conduction_offset_eV": "The film's conduction edge less the substrate's.", "work_of_separation_J_per_m2": "The energy to part the interface into two relaxed slabs, with the film still strained.", "shortest_distance_across_A": "The shortest distance between an atom of the substrate and one of the film.", "interface_dipole_eV": "How far joining raises the film's levels against the substrate's, from where a common vacuum level puts them."}, "search": ["the learned potential PET-MAD, with D3's dispersion, relaxed 32 placings, and has a work of separation of 1.17 J/m² for this one", "Ba₃In₂O₆ ends, before relaxing and in one cell of its face, in O, Ba at 0.3 Å, In at 2.1 Å, O₂ at 2.5 Å", "MgO ends, before relaxing and in one cell of its face, in MgO, MgO at 2.1 Å"], "other_endings": [], "bonding": "shortest distance across 2.12 Å (Mg–O, the film's atom first); contacts within 1.17 times their covalent radii and 0.7 Å of both atoms' shortest: Mg–O 5.7 per nm² at 2.12 Å, Mg–Ba 5.7 per nm² at 3.00 Å", "structure": {"cell_A": [[4.193, 0.0, 0.0], [0.0, 4.193, 0.0], [0.0, 0.0, 64.0]], "symbols": "O Ba In O O Ba O O In Ba O O Ba In O O Ba O O In Ba O O Ba In O O Ba O O In Ba O Mg O Mg O Mg O Mg O Mg O Mg O Mg O Mg O Mg O Mg O Mg O Mg O Mg O Mg O Mg O Mg O Mg O Mg O", "substrate_atoms": 33, "positions_from_the_learned_potential_A": [[2.09, 2.1, 7.34], [0.0, 4.19, 7.66], [2.1, 2.1, 9.4], [2.1, 0.0, 9.8], [4.19, 2.1, 9.8], [4.19, 4.19, 11.61], [2.1, 0.0, 13.42], [0.0, 2.1, 13.42], [2.1, 2.1, 13.82], [0.0, 0.0, 15.56], [2.1, 2.1, 15.9], [0.0, 0.0, 18.11], [2.1, 2.1, 18.44], [4.19, 4.19, 20.19], [0.0, 2.1, 20.58], [2.1, 0.0, 20.58], [2.1, 2.1, 22.39], [0.0, 2.1, 24.19], [2.1, 0.0, 24.19], [0.0, 0.0, 24.59], [2.1, 2.1, 26.33], [4.19, 4.19, 26.67], [2.1, 2.1, 28.88], [0.0, 0.0, 29.22], [2.1, 2.1, 30.96], [2.1, 0.0, 31.35], [0.0, 2.1, 31.35], [0.0, 4.19, 33.11], [2.1, 4.18, 35.01], [0.01, 2.09, 35.0], [2.1, 2.08, 35.35], [0.0, 4.17, 37.0], [2.11, 2.08, 37.42], [0.02, 4.17, 56.64], [0.02, 2.07, 56.66], [0.02, 2.07, 54.56], [0.02, 4.17, 54.54], [0.02, 4.17, 52.46], [0.02, 2.07, 52.45], [0.02, 2.07, 50.37], [2.12, 2.07, 50.37], [0.02, 4.17, 48.27], [0.02, 2.07, 48.27], [0.02, 2.07, 46.18], [2.12, 2.07, 46.18], [0.02, 4.17, 44.08], [0.02, 2.07, 44.11], [0.02, 2.07, 41.96], [0.02, 4.17, 42.03], [0.02, 4.17, 40.06], [0.02, 2.07, 39.83], [2.12, 2.07, 56.64], [2.12, 4.17, 56.66], [2.12, 4.17, 54.56], [2.12, 2.07, 54.54], [2.12, 2.07, 52.46], [2.12, 4.17, 52.45], [2.12, 4.17, 50.37], [0.02, 4.17, 50.37], [2.12, 2.07, 48.27], [2.12, 4.17, 48.27], [2.12, 4.17, 46.18], [0.02, 4.17, 46.18], [2.12, 2.07, 44.06], [2.12, 4.17, 44.11], [2.12, 4.17, 41.96], [2.12, 2.07, 42.03], [2.12, 2.07, 39.46], [2.12, 4.17, 39.83]], "relaxed_positions_A": [[2.09, 2.1, 7.34], [0.0, 4.19, 7.66], [2.1, 2.1, 9.4], [2.1, 0.0, 9.8], [4.19, 2.1, 9.8], [4.19, 4.19, 11.61], [2.1, 0.0, 13.42], [0.0, 2.1, 13.42], [2.1, 2.1, 13.82], [0.0, 0.0, 15.56], [2.1, 2.1, 15.9], [0.0, 0.0, 18.11], [2.1, 2.1, 18.44], [4.19, 4.19, 20.19], [0.0, 2.1, 20.58], [2.1, 0.0, 20.58], [2.1, 2.1, 22.39], [0.0, 2.1, 24.19], [2.1, 0.0, 24.19], [0.0, 0.0, 24.59], [2.1, 2.1, 26.33], [4.19, 4.19, 26.67], [2.1, 2.1, 28.88], [0.0, 0.0, 29.22], [2.1, 2.1, 30.96], [2.1, 0.0, 31.35], [0.0, 2.1, 31.35], [0.0, 4.19, 33.16], [2.1, 4.18, 34.97], [0.0, 2.09, 34.97], [2.1, 2.09, 35.36], [-0.01, 4.18, 37.08], [2.11, 2.08, 37.41], [0.02, 4.17, 56.66], [0.02, 2.07, 56.68], [0.02, 2.07, 54.58], [0.02, 4.17, 54.56], [0.02, 4.17, 52.49], [0.02, 2.07, 52.47], [0.02, 2.08, 50.39], [2.12, 2.08, 50.39], [0.02, 4.17, 48.29], [0.02, 2.08, 48.29], [0.02, 2.08, 46.2], [2.12, 2.08, 46.2], [0.02, 4.17, 44.11], [0.02, 2.08, 44.1], [0.02, 2.08, 41.99], [0.02, 4.17, 42.02], [0.02, 4.17, 40.08], [0.02, 2.08, 39.8], [2.12, 2.07, 56.66], [2.12, 4.17, 56.68], [2.12, 4.17, 54.58], [2.12, 2.07, 54.56], [2.12, 2.07, 52.49], [2.12, 4.17, 52.47], [2.12, 4.17, 50.39], [0.02, 4.17, 50.39], [2.12, 2.08, 48.29], [2.12, 4.17, 48.29], [2.12, 4.17, 46.2], [0.02, 4.17, 46.2], [2.12, 2.08, 44.09], [2.12, 4.17, 44.1], [2.12, 4.17, 41.99], [2.12, 2.08, 41.99], [2.12, 2.08, 39.53], [2.12, 4.17, 39.8]], "largest_force_eV_per_A": 0.033}, "run_times": ["structure search with the learned potential PET-MAD and D3 (69 atoms): 129 s on 16 vCPUs (AMD EPYC).", "r²SCAN+rVV10 potentials and edges of a bulk crystal in our DFT code, 2 runs (2 to 11 atoms): 6 to 12 s each on 16 vCPUs (AMD EPYC, Intel Xeon).", "HSE06 band edges of a bulk crystal in our DFT code, 2 runs (2 to 11 atoms): 4 to 8 s each on 16 vCPUs (AMD EPYC).", "r²SCAN+rVV10 relaxation of a slab in our DFT code, 3 runs (33 to 69 atoms): 25 to 177 s each on 16 vCPUs (AMD EPYC).", "r²SCAN+rVV10 single point of a slab in our DFT code, 3 runs (33 to 69 atoms): 15 to 169 s each on 16 vCPUs (AMD EPYC, Intel Xeon)."]}